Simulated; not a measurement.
{"series": "Adsorption of compounds of Ru on hydroxylated wurtzite ZnO(0001), with 5.6 bridging OH per nm²", "what_changes": "the ligands", "about": "These values are gathered from the members' own records, and the series may have further members that aren't given here. A pair of members is compared in the methods that have both. The methods disagree on it if two put it in opposite orders, each by more than any stated margin, and it's otherwise too close to tell if one is within that margin. Signs are counted likewise. A percentage is null where the mean size is within the margin. Agreement between methods doesn't show that they're right.", "quantities": [{"quantity": "adsorption energy, in eV", "methods_and_checks": ["Plane-wave PAW DFT, with one adsorbate in a periodic slab's cell. A learned potential proposed the poses, r²SCAN+rVV10 relaxed the best, and the other functionals took its lowest structure, which they relaxed again on metals and left as it was elsewhere, so another form may be lower in them. Each value is for the lowest structure found in which the adsorbate stays whole, counted from the clean slab and the free adsorbate, and is negative for binding. A member that reacted in every start, or in effect in its lowest structure, is missing. Reactions weren't searched for and no barrier was calculated, so a member with no remark on a lower product may be only metastable too. Members can also differ in their cell, as each one's coverage shows, and unlike surfaces in their slab's thickness and in how fully they're ended."], "members": [{"member": "RuO4", "note": "0.9 per nm²; O bonded to the surface's Zn at 2.08 Å, hydrogen-bonded, with 2 Zn–O bonds of the slab opened; its class is unchecked against measurements; its own record has a doubt", "r²SCAN+rVV10": -1.19, "rev-vdW-DF2": -0.84, "RPBE-D3": -1.09, "HSE06-D3": -0.58}, {"member": "RuCp2", "note": "0.9 per nm²; no bond to the surface; its class is unchecked against measurements", "r²SCAN+rVV10": -0.78, "rev-vdW-DF2": -0.56, "RPBE-D3": -0.82, "HSE06-D3": -0.81, "ωB97M-V": -0.8}, {"member": "Ru(EtCp)2", "note": "0.9 per nm²; no bond to the surface; its class is unchecked against measurements", "r²SCAN+rVV10": -1.16, "rev-vdW-DF2": -0.86, "RPBE-D3": -1.22, "HSE06-D3": -1.17, "ωB97M-V": -1.19}], "agreement": {"margin": 0.05, "all methods": {"on_each_member's_sign": {"agree": 3, "disagree": 0}, "on_each_pair's_order": {"agree": 1, "disagree": 1, "too_close_to_tell": 1}}, "rev-vdW-DF2 against r²SCAN+rVV10": {"on_each_member's_sign": {"agree": 3, "disagree": 0}, "on_each_pair's_order": {"agree": 2, "disagree": 0, "too_close_to_tell": 1}, "mean_difference": 0.29, "mean_absolute_difference_as_percent_of_the_mean_size": 27.8, "mean_absolute_difference_in_changes_between_members_as_percent_of_their_mean_size": 31.7}, "RPBE-D3 against r²SCAN+rVV10": {"on_each_member's_sign": {"agree": 3, "disagree": 0}, "on_each_pair's_order": {"agree": 2, "disagree": 0, "too_close_to_tell": 1}, "mean_difference": 0.0, "mean_absolute_difference_as_percent_of_the_mean_size": 6.4, "mean_absolute_difference_in_changes_between_members_as_percent_of_their_mean_size": 39.0}, "HSE06-D3 against r²SCAN+rVV10": {"on_each_member's_sign": {"agree": 3, "disagree": 0}, "on_each_pair's_order": {"agree": 1, "disagree": 1, "too_close_to_tell": 1}, "mean_difference": 0.19, "mean_absolute_difference_as_percent_of_the_mean_size": 20.8, "mean_absolute_difference_in_changes_between_members_as_percent_of_their_mean_size": 156.1}, "ωB97M-V against r²SCAN+rVV10": {"on_each_member's_sign": {"agree": 2, "disagree": 0}, "on_each_pair's_order": {"agree": 1, "disagree": 0}, "mean_difference": -0.025, "mean_absolute_difference_as_percent_of_the_mean_size": 2.6, "mean_absolute_difference_in_changes_between_members_as_percent_of_their_mean_size": 2.6}}}]}